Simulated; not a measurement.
{"series": "Local modes of an atom on a site of Zr in monoclinic ZrO₂", "what_changes": "the atom, with its charge", "about": "These values are gathered from the members' own records, and the series may have further members that aren't given here. A pair of members is compared in the methods that have both. The methods disagree on it if two put it in opposite orders, each by more than any stated margin, and it's otherwise too close to tell if one is within that margin. Signs are counted likewise. A percentage is null where the mean size is within the margin. Agreement between methods doesn't show that they're right.", "quantities": [{"quantity": "the harmonic wavenumber of the highest local vibrational mode of the defect's light atoms and their neighbours, in cm⁻¹", "methods_and_checks": ["Plane-wave PAW DFT in VASP, by finite displacements, in cells of 64 to 224 sites. Each method relaxes the defect itself, on one fixed lattice. A mode counts as local only outside the host's phonon bands, so a defect with none may still vibrate faster than one whose mode lies in a gap between them. Another method's value is for the mode that is highest in r²SCAN, though it may not be that method's own highest. It's r²SCAN's value times their ratio, which may be from a smaller cell or fewer k-points. A small v is a vacancy. For modes of heavier atoms, r²SCAN passed a check against 45 measured lines in semiconductors, with none in an oxide. It found no mode for one. Its harmonic values of the rest were 2.0% off on average and 9% at worst, and its changes between defects in one host were 8% off, with the right sign in 269 of the 270 that were over 3%. HSE06 was about 2% off, and PBEsol and RPBE 3 to 4% too low."], "members": [{"member": "Li_Zr(-1)", "note": "In r²SCAN it lies 8% above the host's phonon bands. The light atom with the largest share is O (51%), which is nearest to O at 1.48 Å and Zr at 2.20 Å.", "r²SCAN": 869.0, "HSE06": 951.0, "PBEsol": 871.0, "RPBE": 839.0}, {"member": "Li_Zr(-3)", "note": "In r²SCAN no such mode was found."}, {"member": "Be_Zr(-2)", "note": "In r²SCAN it lies 24% above the host's phonon bands. The light atom with the largest share is Be (71%), which is nearest to O at 1.53 Å and O at 1.55 Å.", "r²SCAN": 1003.0, "HSE06": 1015.0, "PBEsol": 989.0, "RPBE": 991.0}, {"member": "Mg_Zr(-2)", "note": "In r²SCAN no such mode was found."}, {"member": "Mg_Zr(0)", "note": "In r²SCAN it lies 7% above the host's phonon bands. The light atom with the largest share is O (51%), which is nearest to O at 1.49 Å and Zr at 2.21 Å.", "r²SCAN": 861.0, "HSE06": 943.0, "PBEsol": 859.0, "RPBE": 829.0}, {"member": "Al_Zr(-1)", "note": "In r²SCAN no such mode was found."}, {"member": "Si_Zr(-1)", "note": "In r²SCAN it lies 8% above the host's phonon bands. The light atom with the largest share is Si (17%), which is nearest to O at 1.66 Å and O at 1.66 Å.", "r²SCAN": 868.0, "HSE06": 874.0, "PBEsol": 818.0, "RPBE": 828.0}, {"member": "Si_Zr(0)", "note": "In r²SCAN it lies 12% above the host's phonon bands. The light atom with the largest share is Si (31%), which is nearest to O at 1.64 Å and O at 1.66 Å. Its form may be metastable in r²SCAN.", "r²SCAN": 904.0, "HSE06": 919.0, "PBEsol": 872.0, "RPBE": 859.0}], "agreement": {"margin": 10.0, "all methods": {"on_each_member's_sign": {"agree": 5, "disagree": 0}, "on_each_pair's_order": {"agree": 5, "disagree": 2, "too_close_to_tell": 3}}, "HSE06 against r²SCAN": {"on_each_member's_sign": {"agree": 5, "disagree": 0}, "on_each_pair's_order": {"agree": 5, "disagree": 2, "too_close_to_tell": 3}, "mean_difference": 39.4, "mean_absolute_difference_as_percent_of_the_mean_size": 4.4, "mean_absolute_difference_in_changes_between_members_as_percent_of_their_mean_size": 69.4}, "PBEsol against r²SCAN": {"on_each_member's_sign": {"agree": 5, "disagree": 0}, "on_each_pair's_order": {"agree": 6, "disagree": 0, "too_close_to_tell": 4}, "mean_difference": -19.2, "mean_absolute_difference_as_percent_of_the_mean_size": 2.2, "mean_absolute_difference_in_changes_between_members_as_percent_of_their_mean_size": 41.9}, "RPBE against r²SCAN": {"on_each_member's_sign": {"agree": 5, "disagree": 0}, "on_each_pair's_order": {"agree": 7, "disagree": 0, "too_close_to_tell": 3}, "mean_difference": -31.8, "mean_absolute_difference_as_percent_of_the_mean_size": 3.5, "mean_absolute_difference_in_changes_between_members_as_percent_of_their_mean_size": 23.8}}}]}